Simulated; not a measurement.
{"series": "The 180° wall on (10-10), the zigzag inversion boundary IDB*, in AlN alloyed with Mg and Hf in the ratio 1:1, in arrangement 1", "what_changes": "the share of its Al that is replaced", "about": "These values are gathered from the members' own records, and the series may have further members that aren't given here. A pair of members is compared in the methods that have both. The methods disagree on it if two put it in opposite orders, each by more than any stated margin, and it's otherwise too close to tell if one is within that margin. Signs are counted likewise. A percentage is null where the mean size is within the margin. Agreement between methods doesn't show that they're right.", "quantities": [{"quantity": "the wall's energy, in mJ/m²", "methods_and_checks": ["Plane-wave PAW DFT at 0 K in the DFT code. The structures are r²SCAN+rVV10's, and the other methods are single points on those, scaled to their own lattices. No directly measured wall energy was found to check these against."], "members": [{"member": "7.4%", "r²SCAN+rVV10": 232.0, "r²SCAN": 221.0, "PBEsol": 226.0, "LDA": 238.0, "HSE06": 222.0}, {"member": "16.7%", "r²SCAN+rVV10": 214.0, "r²SCAN": 205.0, "PBEsol": 207.0, "LDA": 218.0, "HSE06": 203.0}, {"member": "25.9%", "r²SCAN+rVV10": 175.0, "r²SCAN": 167.0, "PBEsol": 167.0, "LDA": 177.0, "HSE06": 164.0}, {"member": "33.3%", "r²SCAN+rVV10": 179.0, "r²SCAN": 171.0, "PBEsol": 170.0, "LDA": 179.0, "HSE06": 167.0}, {"member": "42.6%", "r²SCAN+rVV10": 187.0, "r²SCAN": 180.0, "PBEsol": 176.0, "LDA": 185.0, "HSE06": 176.0}, {"member": "50.0%", "r²SCAN+rVV10": 162.0, "r²SCAN": 156.0, "PBEsol": 151.0, "LDA": 159.0, "HSE06": 151.0}], "agreement": {"margin": 10.0, "all methods": {"on_each_member's_sign": {"agree": 6, "disagree": 0}, "on_each_pair's_order": {"agree": 12, "disagree": 0, "too_close_to_tell": 3}}, "r²SCAN against r²SCAN+rVV10": {"on_each_member's_sign": {"agree": 6, "disagree": 0}, "on_each_pair's_order": {"agree": 13, "disagree": 0, "too_close_to_tell": 2}, "mean_difference": -8.17, "mean_absolute_difference_as_percent_of_the_mean_size": 4.3, "mean_absolute_difference_in_changes_between_members_as_percent_of_their_mean_size": 6.5}, "PBEsol against r²SCAN+rVV10": {"on_each_member's_sign": {"agree": 6, "disagree": 0}, "on_each_pair's_order": {"agree": 12, "disagree": 0, "too_close_to_tell": 3}, "mean_difference": -8.67, "mean_absolute_difference_as_percent_of_the_mean_size": 4.5, "mean_absolute_difference_in_changes_between_members_as_percent_of_their_mean_size": 8.0}, "LDA against r²SCAN+rVV10": {"on_each_member's_sign": {"agree": 6, "disagree": 0}, "on_each_pair's_order": {"agree": 12, "disagree": 0, "too_close_to_tell": 3}, "mean_difference": 1.17, "mean_absolute_difference_as_percent_of_the_mean_size": 1.5, "mean_absolute_difference_in_changes_between_members_as_percent_of_their_mean_size": 13.7}, "HSE06 against r²SCAN+rVV10": {"on_each_member's_sign": {"agree": 6, "disagree": 0}, "on_each_pair's_order": {"agree": 13, "disagree": 0, "too_close_to_tell": 2}, "mean_difference": -11.0, "mean_absolute_difference_as_percent_of_the_mean_size": 5.7, "mean_absolute_difference_in_changes_between_members_as_percent_of_their_mean_size": 2.1}}}, {"quantity": "the mean barrier to one step of the wall, in mJ/m²", "methods_and_checks": ["Plane-wave PAW DFT at 0 K in the DFT code. The structures are r²SCAN+rVV10's, and the other methods are single points on those, scaled to their own lattices. These barriers are for a periodic cell, and none has been checked against a measurement. In AlN eight defects' effects on one changed by 100% of their mean size, on average, in a cell of twice the area. The wall was held flat, so that all the rows of atoms in one plane reverse together. A wall that moves row by row meets lower barriers."], "members": [{"member": "7.4%", "r²SCAN+rVV10": 482.0, "r²SCAN": 481.0, "PBEsol": 442.0, "LDA": 465.0, "HSE06": 476.0}, {"member": "16.7%", "note": "Band 3 didn't fully converge, and the largest force at its top is 0.03 eV/Å.", "r²SCAN+rVV10": 359.0, "r²SCAN": 357.0, "PBEsol": 328.0, "LDA": 344.0, "HSE06": 351.0}, {"member": "25.9%", "r²SCAN+rVV10": 345.0, "r²SCAN": 345.0, "PBEsol": 315.0, "LDA": 330.0, "HSE06": 340.0}, {"member": "33.3%", "r²SCAN+rVV10": 314.0, "r²SCAN": 314.0, "PBEsol": 286.0, "LDA": 298.0, "HSE06": 308.0}, {"member": "42.6%", "r²SCAN+rVV10": 243.0, "r²SCAN": 243.0, "PBEsol": 220.0, "LDA": 230.0, "HSE06": 237.0}, {"member": "50.0%", "r²SCAN+rVV10": 225.0, "r²SCAN": 225.0, "PBEsol": 201.0, "LDA": 212.0, "HSE06": 220.0}], "agreement": {"margin": 10.0, "all methods": {"on_each_member's_sign": {"agree": 6, "disagree": 0}, "on_each_pair's_order": {"agree": 15, "disagree": 0}}, "r²SCAN against r²SCAN+rVV10": {"on_each_member's_sign": {"agree": 6, "disagree": 0}, "on_each_pair's_order": {"agree": 15, "disagree": 0}, "mean_difference": -0.5, "mean_absolute_difference_as_percent_of_the_mean_size": 0.2, "mean_absolute_difference_in_changes_between_members_as_percent_of_their_mean_size": 0.8}, "PBEsol against r²SCAN+rVV10": {"on_each_member's_sign": {"agree": 6, "disagree": 0}, "on_each_pair's_order": {"agree": 15, "disagree": 0}, "mean_difference": -29.3, "mean_absolute_difference_as_percent_of_the_mean_size": 8.9, "mean_absolute_difference_in_changes_between_members_as_percent_of_their_mean_size": 6.5}, "LDA against r²SCAN+rVV10": {"on_each_member's_sign": {"agree": 6, "disagree": 0}, "on_each_pair's_order": {"agree": 15, "disagree": 0}, "mean_difference": -14.8, "mean_absolute_difference_as_percent_of_the_mean_size": 4.5, "mean_absolute_difference_in_changes_between_members_as_percent_of_their_mean_size": 1.7}, "HSE06 against r²SCAN+rVV10": {"on_each_member's_sign": {"agree": 6, "disagree": 0}, "on_each_pair's_order": {"agree": 15, "disagree": 0}, "mean_difference": -6.0, "mean_absolute_difference_as_percent_of_the_mean_size": 1.8, "mean_absolute_difference_in_changes_between_members_as_percent_of_their_mean_size": 1.1}}}]}